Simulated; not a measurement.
{"formula": "K(O2)4", "space_group": "P1", "property": "effective masses", "method": {"name": "r²SCAN+rVV10 without spin–orbit coupling or phonons, as the bare bands' conductivity masses, averaged over each edge's carriers at 300 K", "program": "The DFT code and BoltzTraP2 26.3.1"}, "notes": ["A carrier's mass is the harmonic mean over directions.", "The distance to the next band is the least at one k-point, among the states within 0.1 eV of the edge.", "A density-of-states mass is that of one band with both spins which would hold as many carriers.", "The moments are held in their order, which a real crystal may have lost at 300 K. Another order, even of nearly the same energy, can halve or double a heavy mass.", "Coordinates of k are in the reciprocal axes of the conventional cell.", "The remaining notes are on the crystal's structure and ground state.", "A non-collinear magnetic order, of which none was calculated, may be lower.", "Where the moments lie on non-metals, the gap in r²SCAN+rVV10 can be far narrower than a hybrid functional's.", "r²SCAN+rVV10 can choose the wrong magnetic order, or give one to a crystal that really has none."], "caution": "Some of these results are doubtful; see the notes after them.", "values": {"electron_mass_mₑ": 3.7, "electron_masses_by_direction_mₑ": {"at 19° from [110]": 1.8, "at 6° from [1−1−1]": 6.1, "at 10° from [101]": 11}, "electron_mass_within_layers_mₑ": 2.8, "electron_density_of_states_mass_mₑ": 6.0, "effective_density_of_conduction_states_at_300_K_per_cm3": 3.7e+20, "conduction_bottom_at": "near k = (0.03, 0.44, −0.12)", "distance_to_the_next_conduction_band_of_its_spin_eV": 0.25, "distance_to_the_conduction_bottom_of_the_other_spin_eV": 0.16, "hole_mass_mₑ": 2.6, "hole_masses_by_direction_mₑ": {"at 18° from [11−1]": 1.1, "at 20° from [111]": 5.0, "at 10° from [1−10]": 17}, "hole_mass_within_layers_mₑ": 2.3, "hole_density_of_states_mass_mₑ": 2.8, "effective_density_of_valence_states_at_300_K_per_cm3": 1.2e+20, "valence_top_at": "zone-boundary point k = (0, 0.5, 0)", "distance_to_the_next_valence_band_of_its_spin_eV": 2.63, "distance_to_the_valence_top_of_the_other_spin_eV": 1.1}, "structure": {"cell": {"a": 5.247, "b": 5.478, "c": 5.48, "alpha": 90.36, "beta": 105.13, "gamma": 113.7}, "sites": [["K", "1a", 0, 0, 0], ["O", "1a", 0.0076, 0.5756, 0.2992], ["O", "1a", 0.1746, 0.4848, 0.4103], ["O", "1a", 0.2762, 0.0077, 0.6249], ["O", "1a", 0.4386, 0.9079, 0.7439], ["O", "1a", 0.5594, 0.1016, 0.2644], ["O", "1a", 0.7264, 0.005, 0.3822], ["O", "1a", 0.7428, 0.5084, 0.6662], ["O", "1a", 0.9191, 0.428, 0.7923]], "relaxed_in": "r²SCAN+rVV10", "starting_structure": "a guess, made by putting other elements into another crystal's structure, and relaxing or resizing it with learned potentials"}, "ground_state": {"method": "r²SCAN+rVV10", "program": "dft", "energy_above_hull_meV_per_atom": 17, "magnetic_order": "ferrimagnetic", "kind_of_order_is_decided_in_this_method": false}, "notes_on_the_results": {"notes": ["The conduction band comes within 0.02 eV of its bottom at the zone-boundary point k = (0, 0.5, 0) too.", "The gap of these bands, 0.25 eV, is well under HSE06's, 0.79, so their edges may be other states than the real ones, or have other shapes.", "The remaining notes are on the crystal's structure and ground state.", "The crystal's relaxation began in space group C2/m with 9 atoms in the primitive cell, and didn't keep that symmetry.", "Started from a learned potential's guess instead, DFT relaxes the crystal into another form, with space group Cmmm and 14.21 Å³ per atom, which is 14 meV per atom lower, and which the energy above the hull doesn't count."], "on_the_method": {"known_error": "We have no test on magnets or on bands as narrow as its electrons', whose masses depend strongly on the functional, and whose real carriers often hop as small polarons."}}, "run_times": {"this_property": ["r²SCAN+rVV10 single point with band energies, 6 runs (9 atoms, 324 k-points, spin-polarised): from 18 s (bands at 301 k-points) to 52 s (bands at 320 k-points) on 16 vCPUs, summing to 3.3 min.", "BoltzTraP2, band interpolation and Boltzmann transport (9 atoms, 5 bands, 731 irreducible k-points): 20 s on 4 vCPUs (AMD EPYC).", "Together these used 54 vCPU-minutes."]}}